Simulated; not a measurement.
{"material": "amorphous Si₆₇La₃₃ oxynitride with 20% N", "family": "silicate, aluminate and oxynitride glasses", "design": {"Al": 0, "Mg": 0, "Sr": 0, "La": 33, "Y": 0, "Sc": 0, "Ta": 0, "Ti": 0, "nitrogen": 20}, "nominal_atomic_percent": {"Si": 25.11, "La": 12.37, "O": 50.02, "N": 12.5}, "method": "One small cell of this glass, which a learned potential quenched from the melt. r²SCAN in the DFT code relaxed the atoms without spin, in a cell whose volume the potential had set, and HSE06 was run on the result. A gap lies between a cell's highest filled and lowest empty levels at Γ, so tail and defect states count. The formation energy is from the elements' crystals and O₂ and N₂ molecules, with no correction. The quench is many orders of magnitude faster than any real melt's, and the glass has no hydrogen or pores, so a deposited film may be denser or lighter. This composition may crystallise, unmix or lose nitrogen when it is really melted.", "check_against_measurements": "None of these values has been checked against measurements.", "atoms_in_the_cell": {"La": 10, "N": 10, "O": 40, "Si": 20}, "shows_crystalline_order": false, "formation_energy_ev_per_atom": -2.792, "r2scan_gap_ev": 3.893, "hse06_gap_ev": 5.046, "relaxation": {"converged": true, "steps": 7, "energy_change_ev": -0.109, "largest_force_left_ev_per_angstrom": 0.039}, "structure_from_the_learned_potential": {"cubic_cell_side_angstrom": 10.419, "positions_angstrom": {"La": [[7.139, 9.935, 4.721], [6.679, 4.321, 10.366], [2.257, 8.061, 9.121], [4.163, 2.111, 1.757], [0.462, 1.027, 6.804], [9.305, 3.837, 3.797], [0.607, 8.056, 4.383], [0.396, 1.671, 0.403], [4.407, 6.505, 2.252], [1.349, 4.911, 6.803]], "N": [[9.559, 5.377, 8.315], [4.987, 5.03, 8.509], [9.454, 6.494, 2.555], [5.122, 6.448, 5.82], [9.102, 1.7, 2.208], [8.971, 8.199, 8.571], [7.025, 5.103, 6.667], [3.401, 9.895, 2.75], [6.921, 8.117, 2.789], [4.211, 9.292, 5.657]], "O": [[4.392, 1.217, 7.037], [2.086, 9.928, 0.257], [7.804, 6.291, 10.149], [1.079, 4.561, 4.116], [2.29, 10.05, 7.649], [3.765, 6.764, 10.387], [9.262, 9.732, 3.742], [7.624, 6.019, 4.304], [0.802, 0.199, 2.356], [2.25, 2.713, 6.379], [0.064, 6.923, 10.351], [3.796, 1.43, 4.581], [7.479, 7.853, 6.196], [1.784, 2.916, 1.997], [4.682, 3.68, 6.057], [8.355, 9.278, 0.597], [3.593, 4.472, 3.044], [9.705, 0.327, 9.19], [7.058, 10.241, 8.943], [2.273, 5.302, 8.918], [6.722, 0.215, 2.23], [10.053, 7.215, 6.261], [0.447, 2.942, 8.574], [6.669, 5.599, 2.004], [9.503, 3.986, 6.091], [1.287, 8.074, 1.942], [5.746, 9.003, 0.416], [2.66, 7.195, 6.8], [4.62, 9.414, 8.484], [7.302, 1.783, 4.15], [3.03, 7.28, 4.196], [8.21, 3.314, 8.361], [9.125, 9.773, 6.372], [4.207, 4.241, 0.418], [1.527, 5.569, 1.748], [1.719, 10.054, 4.946], [10.299, 1.687, 4.57], [6.497, 2.757, 1.777], [9.43, 3.709, 0.271], [4.966, 1.064, 10.254]], "Si": [[3.251, 10.228, 4.403], [7.739, 6.624, 2.723], [5.568, 10.14, 9.647], [9.124, 6.693, 9.384], [3.768, 2.33, 6.002], [8.971, 8.251, 6.882], [2.022, 9.609, 1.836], [8.529, 9.666, 9.412], [7.44, 1.681, 2.52], [9.967, 0.715, 3.32], [6.826, 6.443, 5.649], [3.848, 10.103, 7.198], [2.002, 4.345, 2.782], [9.65, 3.82, 9.129], [6.975, 9.17, 1.493], [3.742, 5.264, 9.618], [8.464, 4.498, 7.212], [3.766, 7.527, 5.635], [0.346, 6.694, 1.539], [5.29, 4.976, 6.898]]}}, "structure_relaxed_by_dft": {"cubic_cell_side_angstrom": 10.419, "positions_angstrom": {"La": [[7.125, 9.947, 4.741], [6.696, 4.312, 10.345], [2.232, 8.048, 9.104], [4.158, 2.131, 1.794], [0.452, 1.038, 6.784], [9.317, 3.828, 3.757], [0.665, 8.028, 4.406], [0.374, 1.631, 0.401], [4.419, 6.455, 2.215], [1.4, 4.879, 6.831]], "N": [[9.601, 5.374, 8.311], [4.953, 4.993, 8.478], [9.458, 6.478, 2.525], [5.141, 6.442, 5.803], [9.08, 1.665, 2.202], [8.934, 8.196, 8.583], [7.045, 5.123, 6.68], [3.367, 9.933, 2.752], [6.913, 8.093, 2.805], [4.19, 9.294, 5.66]], "O": [[4.416, 1.213, 7.045], [2.076, 9.926, 0.253], [7.837, 6.274, 10.157], [1.073, 4.58, 4.122], [2.284, 10.062, 7.639], [3.78, 6.814, 10.329], [9.281, 9.705, 3.776], [7.665, 6.013, 4.307], [0.793, 0.198, 2.357], [2.287, 2.695, 6.382], [0.089, 6.926, 10.341], [3.813, 1.43, 4.575], [7.477, 7.866, 6.176], [1.758, 2.942, 1.989], [4.71, 3.673, 6.029], [8.324, 9.287, 0.614], [3.577, 4.446, 3.083], [9.67, 0.319, 9.199], [7.028, 10.264, 8.979], [2.259, 5.33, 8.932], [6.691, 0.192, 2.282], [10.052, 7.269, 6.277], [0.473, 2.917, 8.579], [6.701, 5.571, 2.006], [9.526, 4.006, 6.067], [1.282, 8.08, 1.948], [5.721, 9.011, 0.445], [2.665, 7.169, 6.754], [4.598, 9.407, 8.49], [7.284, 1.788, 4.147], [3.078, 7.298, 4.168], [8.244, 3.319, 8.328], [9.067, 9.816, 6.424], [4.223, 4.339, 0.453], [1.546, 5.592, 1.764], [1.707, 10.072, 4.97], [10.287, 1.684, 4.552], [6.503, 2.726, 1.745], [9.4, 3.687, 0.259], [4.911, 1.06, 10.258]], "Si": [[3.233, 10.241, 4.404], [7.755, 6.615, 2.722], [5.531, 10.134, 9.669], [9.143, 6.684, 9.384], [3.805, 2.324, 5.999], [8.951, 8.279, 6.891], [2.007, 9.612, 1.827], [8.494, 9.667, 9.434], [7.423, 1.662, 2.522], [9.955, 0.687, 3.317], [6.847, 6.447, 5.636], [3.847, 10.109, 7.201], [1.994, 4.348, 2.79], [9.67, 3.812, 9.127], [6.949, 9.159, 1.518], [3.747, 5.293, 9.602], [8.491, 4.508, 7.192], [3.786, 7.526, 5.615], [0.36, 6.705, 1.534], [5.308, 4.972, 6.882]]}}, "run_times": ["a learned potential's quench at 7 K/ps in LAMMPS, 4 melts to a run, 4 runs (398 to 400 atoms): 3,333 to 3,548 s each on 4 vCPUs (AMD EPYC).", "a learned potential's quench of 6 small cells in LAMMPS (80 atoms): 241 s on 4 vCPUs (AMD EPYC).", "r²SCAN relaxation, 6 runs (80 atoms): 29 to 92 s each on 16 vCPUs (AMD EPYC, Intel Xeon).", "r²SCAN single point, 6 runs (80 atoms): 7 to 10 s each on 16 vCPUs (AMD EPYC).", "HSE06 single point, 6 runs (80 atoms): 14 to 22 s each on 16 vCPUs (AMD EPYC)."]}